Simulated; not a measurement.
{"material": "Fm-3m Pt(110) on F-43m AlP(110)", "family": "metals on semiconductors and insulators", "design": {"substrate": "AlP", "film": "Pt", "fit": 1}, "method": "One abrupt interface between two stoichiometric slabs in vacuum, at 0 K, with the film strained to the substrate. Indices are on the axes of each space group's standard setting. Each crystal was relaxed beforehand in r²SCAN+rVV10 in VASP. The learned potential PET-MAD ranked its faces and endings, and with D3 chose the arrangement, and but for magnetic metals and some other magnets set the film's thinning and inner displacements and each slab's far face, which DFT holds as they are. r²SCAN+rVV10 in our DFT code (PAW, 480 eV, dipole correction) relaxed up to 6 Å on each side of the interface, and the same atoms of each slab alone, for up to three pairs of endings. The values are those of the pair with the highest work of separation less the cost of its two cuts, which is the potential's less what the bare slabs gain in DFT. Band edges are those of the unstrained bulk crystals in HSE06, plus any spin–orbit shift from r²SCAN in VASP, lined up by the atoms' potentials in each slab's middle, and followed to the interface along any field there.", "check_against_measurements": {"summary": "The barriers were compared with published measurements on 249 pairs, whatever face was measured and with a pair's two barriers related by its measured gap, and were 0.45 eV off for electrons and 0.53 for holes (root mean square), with the largest misses on wide gaps. Their differences between two substrates under one metal beat predicting none, though for electrons only narrowly without the gaps of over 5 eV, but those between two metals on one substrate didn't: they were 0.44 eV off against 0.38, though 70% of those measured at 0.2 eV or more had the right sign. The works were compared with those of 62 pairs, mostly from liquid drops on ceramics or glass and then raised by 28% (the median by which the solid metals' calculated surface energies exceed their liquids' measured surface tensions), and were 0.76 J/m² too high on average, most of all on nitrides, SiC and diamond, and their differences were worse than predicting none (1.04 against 0.54 J/m²). The dipole is unchecked. Where two metals' barriers were calculated to differ by 0.65 eV or more, the measured difference was typically a third of that, so a ranking of metals is the calculation's, and may not hold in real contacts. The 25 electron barriers that were calculated at 0.6 eV or less, with 1.5 eV or more for holes, were 0.5 eV too low on average. About a fifth of the library was added after this comparison: most of its magnets, ordered alloys and semimetals, every crystal of over 24 atoms, and those with Pr, Nd or a noble gas. Eleven electron barriers with those metals, seven of them Cr's, were then 0.77 eV off, or 0.43 without Cr on BN, which was 2.2 eV too low. Three more were stopped unfinished.", "properties": {"electron barrier": {"bar": "missed, with an error in a change of substrate of 0.63 eV, against a bar of 0.40 and 1.31 for predicting no change", "least_change_taken_as_resolved": "0.65 eV"}, "hole barrier": {"bar": "missed, with an error in a change of substrate of 0.80 eV, against a bar of 0.40 and 1.71 for predicting no change", "least_change_taken_as_resolved": "0.8 eV"}}, "failed": {"a barrier's change between two metals on one substrate": "an error of 0.44 eV, against a bar of 0.40 and 0.38 for predicting no change", "work of separation": "an error in a change of 1.04 J/m², against a bar of 0.45 and 0.54 for predicting no change"}}, "known_limit": "Against measurements of liquid metals on crystals with a gap, this method's works of separation did worse than predicting no change. They are those of ideal, clean faces, and can be many times the measured ones, above all on diamond, SiC and nitrides. Our DFT code often warns that a k-mesh, which is shifted off Γ, lacks the crystal's symmetry. For 107 bulk crystals with that warning, the HSE06 gaps were within 0.1 eV of VASP's. Its effect on the slabs is untested.", "warnings": ["Nothing tests how far the two crystals would react in time, or whether this interface could be grown. Other faces, endings or oxygen contents can give very different values."], "caution": "Some of these results are doubtful; see the notes after them.", "substrate": {"formula": "AlP", "space_group": "F-43m", "lattice_lengths_A": [5.464, 5.464, 5.464], "face": "(110)", "cells_in_the_ending": 1, "outer_planes_before_relaxing": "AlP, AlP at 1.9 Å", "on_the_relaxed_bare_face": "each element's outermost atom lies at a depth of 0.0 Å for P and 0.6 Å for Al", "hse06_gap_eV": 2.27, "r2scan_rvv10_gap_without_spin_orbit_coupling_eV": 1.86, "spin_orbit_coupling_included": false, "bare_ionisation_energy_eV": 6.28, "bare_electron_affinity_eV": 4.02}, "film": {"formula": "Pt", "space_group": "Fm-3m", "lattice_lengths_A": [3.935, 3.935, 3.935], "face": "(110)", "cells_in_the_ending": 1, "outer_planes_before_relaxing": "Pt, Pt at 1.4 Å, Pt at 2.8 Å", "note": "The lattice lengths are the unstrained crystal's, and the bare levels the strained film's.", "bare_work_function_eV": 5.49}, "fit": "2 cells of Pt(110) on 1 of AlP(110), with [001] along [1-10], in 21.1 Å² and 38 atoms; the film is strained by −1.8% and −1.8% in the plane and +3.3% along its normal", "values": {"electron_barrier_eV": 0.84, "hole_barrier_eV": 1.43, "work_of_separation_J_per_m2": 3.48, "shortest_distance_across_A": 2.2, "interface_dipole_eV": 0.63}, "standard_errors": {}, "definitions": {"electron_barrier_eV": "The substrate's conduction edge less the Fermi level.", "hole_barrier_eV": "The Fermi level less the substrate's valence edge.", "work_of_separation_J_per_m2": "The energy to part the interface into two relaxed slabs, with the film still strained.", "shortest_distance_across_A": "The shortest distance between an atom of the substrate and one of the film.", "interface_dipole_eV": "How far joining raises the film's levels against the substrate's, from where a common vacuum level puts them."}, "search": ["the learned potential PET-MAD, with D3's dispersion, relaxed 32 placings, and has a work of separation of 3.41 J/m² for this one", "AlP ends, before relaxing and in one cell of its face, in AlP, AlP at 1.9 Å"], "other_endings": [], "bonding": "shortest distance across 2.20 Å (Pt–P, the film's atom first); contacts within 1.17 times their covalent radii and 0.7 Å of both atoms' shortest: Pt–P 9.5 per nm² at 2.20–2.22 Å, Pt–Al 23.7 per nm² at 2.52–2.63 Å", "structure": {"cell_A": [[3.863, 0.0, 0.0], [0.0, 5.464, 0.0], [0.0, 0.0, 44.8]], "symbols": "Al P Al P Al P Al P Al P Al P Al P Al P Al P Al P Pt Pt Pt Pt Pt Pt Pt Pt Pt Pt Pt Pt Pt Pt Pt Pt Pt Pt", "substrate_atoms": 20, "positions_from_the_learned_potential_A": [[1.93, 2.33, 7.71], [3.86, 1.22, 7.1], [3.86, 0.0, 9.12], [1.93, 4.1, 9.22], [1.93, 2.72, 11.16], [0.0, 1.34, 11.12], [0.0, 0.0, 13.06], [1.93, 4.1, 13.06], [1.93, 2.73, 15.0], [0.0, 1.37, 15.0], [0.0, 0.0, 16.93], [1.93, 4.1, 16.93], [1.93, 2.73, 18.86], [0.0, 1.37, 18.86], [3.86, 0.01, 20.81], [1.93, 4.13, 20.74], [1.95, 2.71, 22.59], [0.01, 1.35, 22.77], [3.84, 1.01, 25.15], [1.47, 3.86, 24.56], [1.89, 2.47, 37.7], [3.82, 3.84, 36.44], [1.89, 5.21, 34.93], [3.82, 3.84, 33.49], [1.89, 2.48, 32.07], [3.82, 3.84, 30.63], [1.87, 2.48, 29.18], [3.81, 3.84, 27.76], [1.86, 2.44, 26.22], [1.89, 5.21, 37.7], [3.82, 1.11, 36.44], [1.89, 2.48, 34.93], [3.82, 1.11, 33.49], [1.89, 5.21, 32.07], [3.81, 1.11, 30.62], [1.88, 5.2, 29.17], [3.79, 1.12, 27.77], [1.94, 5.24, 26.22]], "relaxed_positions_A": [[1.93, 2.33, 7.71], [3.86, 1.22, 7.1], [3.86, 0.0, 9.12], [1.93, 4.1, 9.22], [1.93, 2.72, 11.16], [0.0, 1.34, 11.12], [0.0, 0.0, 13.06], [1.93, 4.1, 13.06], [1.93, 2.73, 15.0], [0.0, 1.37, 15.0], [0.0, 0.0, 16.93], [1.93, 4.1, 16.93], [1.93, 2.73, 18.86], [0.0, 1.37, 18.86], [3.86, 0.02, 20.83], [1.93, 4.14, 20.74], [1.95, 2.7, 22.56], [0.01, 1.35, 22.79], [3.8, 1.07, 25.22], [1.64, 3.85, 24.58], [1.86, 2.47, 37.74], [3.79, 3.84, 36.48], [1.85, 5.2, 34.98], [3.78, 3.84, 33.54], [1.85, 2.47, 32.12], [3.79, 3.84, 30.7], [1.84, 2.47, 29.24], [3.79, 3.84, 27.85], [1.85, 2.46, 26.3], [1.86, 5.2, 37.74], [3.79, 1.1, 36.48], [1.85, 2.47, 34.98], [3.78, 1.11, 33.54], [1.85, 5.21, 32.12], [3.78, 1.1, 30.68], [1.85, 5.2, 29.24], [3.78, 1.1, 27.83], [1.9, 5.25, 26.25]], "largest_force_eV_per_A": 0.026}, "notes_on_the_results": {"warnings": ["The joined cell has rearranged, moving an atom of Al in AlP by 1.2 Å, and another search could end elsewhere.", "The crystals have begun to react or mix, and the values include that. These atoms have lost at least half of their shortest bonds to their own crystal, and are bonded to the other: 1 Al of AlP (from P to Pt) and 1 P of AlP (from Al to Pt)."]}, "run_times": ["structure search with the learned potential PET-MAD and D3 (38 atoms): 227 s on 16 vCPUs (AMD EPYC).", "r²SCAN+rVV10 potentials and edges of a bulk crystal in our DFT code (2 atoms): 12 s on 16 vCPUs (AMD EPYC).", "HSE06 band edges of a bulk crystal in our DFT code (2 atoms): 4 s on 16 vCPUs (AMD EPYC).", "r²SCAN+rVV10 relaxation of a slab in our DFT code, 3 runs (18 to 38 atoms): 17 to 108 s each on 16 vCPUs (AMD EPYC).", "r²SCAN+rVV10 single point of a slab in our DFT code, 3 runs (18 to 38 atoms): 9 to 52 s each on 16 vCPUs (AMD EPYC)."]}